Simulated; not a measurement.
{"series": "Pairs of B on a site of C with a defect on a site of Si in 4H-SiC, at the charge -3", "what_changes": "the partner", "about": "These values are gathered from the members' own records, and the series may have further members that aren't given here. A pair of members is compared in the methods that have both. The methods disagree on it if two put it in opposite orders, each by more than any stated margin, and it's otherwise too close to tell if one is within that margin. Signs are counted likewise. A percentage is null where the mean size is within the margin. Agreement between methods doesn't show that they're right.", "quantities": [{"quantity": "the relaxation volume with the Fermi level tied to the valence band's edge, in Å³", "methods_and_checks": ["Plane-wave PAW DFT, from supercells' stresses, with each method on its own lattice. Against measurements, and as a share of their mean size, HSE06 missed the volumes of 12 dopants in Si, Ge, GaAs and diamond by 20% on average, the pressure shifts of 16 levels in Si, Ge, GaAs and InP by 19%, and the traceless dipoles of 6 defects in Si and diamond by 26%, with every clear sign right. Most of those levels' shifts are largely the band's own. No other host was checked, and so no oxide or nitride."], "members": [{"member": "Be on a site of Si", "note": "In the search this pair lay above its separated parts at every Fermi level, so it isn't bound, and would last only while they can't move.", "HSE06": 4.8, "DD-r²SCAN": 5.1, "r²SCAN": 4.8}, {"member": "Mg on a site of Si", "note": "In the search this pair lay above its separated parts at every Fermi level, so it isn't bound, and would last only while they can't move.", "HSE06": 13.3, "DD-r²SCAN": 13.4, "r²SCAN": 13.2}], "agreement": {"margin": 0.7, "all methods": {"on_each_member's_sign": {"agree": 2, "disagree": 0}, "on_each_pair's_order": {"agree": 1, "disagree": 0}}, "DD-r²SCAN against HSE06": {"on_each_member's_sign": {"agree": 2, "disagree": 0}, "on_each_pair's_order": {"agree": 1, "disagree": 0}, "mean_difference": 0.2, "mean_absolute_difference_as_percent_of_the_mean_size": 2.2, "mean_absolute_difference_in_changes_between_members_as_percent_of_their_mean_size": 2.4}, "r²SCAN against HSE06": {"on_each_member's_sign": {"agree": 2, "disagree": 0}, "on_each_pair's_order": {"agree": 1, "disagree": 0}, "mean_difference": -0.05, "mean_absolute_difference_as_percent_of_the_mean_size": 0.6, "mean_absolute_difference_in_changes_between_members_as_percent_of_their_mean_size": 1.2}}}]}